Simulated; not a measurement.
{"reaction": "Hf(N(CH3)2)3Cp + HCl → Hf(N(CH3)2)3Cl + CpH", "what": "Protolysis in the gas: the Cl of HCl takes the place of Cp on Hf, and that leaves with its H.", "abbreviations": {"CpH": "cyclopentadiene, C5H6", "Cp": "cyclopentadienyl, C5H5"}, "about": "One reaction of two uncharged molecules in the gas. The first is a precursor for atomic layer or chemical vapour deposition, a fragment of one or the product of its earlier exchanges, and the other a co-reactant, etchant, by-product or radical that it may meet. Such reactions run where doses overlap, and are only analogues of those on a surface. The reaction was listed by rule, so the same pair may react faster in another way, and its molecules may never have been made. Each is taken as a monomer, though some, such as BH3 and many of Al's, dimerise. Formulas show which atoms are joined, and no multiple bonds.", "method": {"program": "PySCF 2.15.1, in Gaussian basis sets with density fitting. Elements beyond Kr have scalar-relativistic core potentials, and lighter ones no relativity.", "search": "The learned potential OrbMol-v2 searched each molecule's shapes, conformers and spins. It sought the path from random guesses with the bonds half made, and by drawing the free molecules together, and followed each saddle down on both sides. Isomers of one complex are taken to interconvert freely.", "structures": "The lowest few forms of each molecule and the lowest path's saddles were relaxed in ωB97X-D3(BJ), in def2-TZVP with def2-SVP on C and H. So were that path's intermediates, and the reactants' complex and the deepest one where the potential binds them by over 34 kJ/mol, in one whole spin. That functional also gave the harmonic vibrations (by finite differences), the dipoles, the Mayer bond orders and the Hirshfeld charges, whose free atoms are spherical, spin-restricted Hartree–Fock ones.", "energies": "Single points on those structures in def2-TZVPD, with no counterpoise correction. ωB97M-V is the main method, and each molecule has the spin that is lowest in it. Open shells are unrestricted, and so is a singlet saddle, pair's complex or molecule with a partly filled d shell, where ωB97X-D3(BJ) finds that lower. Those states were tested for stability only in that functional, from which the others start. The d⁰ molecules of Cr, Ru and Os were tested too, unless a doubt says otherwise, but are taken as open shells only where all four functionals prefer that by 8 kJ/mol or more, since exact exchange favours it. Other singlet molecules are restricted and untested. r²SCAN has no exact exchange, and usually puts barriers too low. Spin–orbit coupling is left out, but for the levels of free O, OH and halogen atoms, which are from separate first-order PBE0 runs in our DFT code.", "thermal_terms": "Ideal gases at 1 bar, of rigid rotors with unscaled harmonic vibrations, each in one conformer. The entropy of modes under about 100 cm⁻¹ is damped by Grimme's formula. All the methods share these terms."}, "known_errors": ["Against measurements on small molecules, ωB97M-V missed three of our five marks. Its reaction enthalpies are off by 7 kJ/mol on average (8%) in 27 cases with no transition metal, which passed, and by 20 (24%) in 14 with one, which missed. Its 16 rates of abstraction are off threefold on average, which passed. Its 12 other rates are off twentyfold, and their changes between like cases by 106%, which missed. The worst are its only two of transition metals: Ti(NMe2)4 with NH3 is ten million times too slow, for no known reason, and Fe(CO)4 with H2, which changes spin, 20,000 times too fast. Its 20 activation energies are off by 7 kJ/mol (42%), which missed. In that order CCSD(T), which lacks that Ti case, is off by 6%, 16%, elevenfold, eightfold and 21%. Four more cases have no calculated rate. Nearly all the rates are of silanes and germanes, and none is of Mo, W, Ru, Rh or Ir, nor of an exchange between centres, a silylation, an addition to an oxo or a transfer of O.", "In 47 random cases with a rate, most of them small, a separate search from other random starts gave one over ten times higher in 1 (2%), by 300,000 times, and over ten times lower in 2.", "DFT refines only the potential's lowest saddle for a stage, unless that fails. "], "molecules": {"Hf(N(CH3)2)3Cp": {"spin": "singlet", "reacting_bonds": ["Hf–C 2.51 Å, order 0.35; summed over that group's 5 donor atoms, 1.60"], "charges_e": ["Hf +0.63"], "dipole_D": 0.23, "symmetry_number": 1}, "HCl": {"spin": "singlet", "reacting_bonds": ["H–Cl 1.28 Å, order 0.99"], "dipole_D": 1.26, "symmetry_number": 1}, "Hf(N(CH3)2)3Cl": {"spin": "singlet", "reacting_bonds": ["Hf–Cl 2.41 Å, order 1.01"], "charges_e": ["Hf +0.65"], "dipole_D": 3.08, "symmetry_number": 3}, "CpH": {"spin": "singlet", "reacting_bonds": ["H–C 1.11 Å, order 0.92"], "dipole_D": 0.49, "symmetry_number": 2}}, "reaction_enthalpy_at_298_K_kJ_mol": {"ωB97M-V": -31.5, "PW6B95-D3(BJ)": -29.1, "PBE0-D3(BJ)": -38.5, "r²SCAN-D4": -42.1, "range": "13.0 kJ/mol, 37% of their mean size", "signs": "agree"}, "of_which_zero_point_kJ_mol": 7.6, "reaction_entropy_at_298_K_J_mol_K": 37.8, "ωB97M-V_reaction_free_energy_at_1_bar_kJ_mol": {"100 °C": -45.5, "200 °C": -48.7, "300 °C": -51.8, "400 °C": -54.6}, "paths": [{"whole_spin": "singlet", "tries": 200, "path": "The lowest found, which DFT didn't confirm whole, so it has no rate. A lower one may exist.", "stages": [{"no_saddle_in_DFT": "The potential has one between the reactants' complex and the products' complex. DFT converged no saddle from it.", "electronic_energy_of_the_potentials_saddle_over_the_free_reactants_kJ_mol": {"ωB97M-V": 65.2, "PW6B95-D3(BJ)": 59.7, "PBE0-D3(BJ)": 47.6, "r²SCAN-D4": 38.6, "range": "26.6 kJ/mol, 50% of their mean size", "signs": "agree"}}]}], "doubts": ["Some of these results are doubtful; see the notes after them."], "notes_on_the_results": {"doubts": ["On the potential the singlet saddle's descent towards the reactants stops in a strained form, about 76 kJ/mol over them. The way between the two wasn't sought, so the barrier may be higher."]}, "run_times": ["search over shapes, conformers and spins, with the learned potential OrbMol-v2, 2 runs (29 to 38 atoms): 64 to 230 s each on 16 vCPUs (AMD EPYC, Intel Xeon).", "ωB97X-D3(BJ) relaxations and vibrations, and single points in four functionals, in PySCF, 2 runs (29 to 38 atoms): 2,570 to 7,710 s each on 16 vCPUs (AMD EPYC).", "search over shapes, conformers and spins, with the learned potential OrbMol-v2, 2 runs (2 to 11 atoms): 10 to 20 s each on 4 vCPUs (AMD EPYC).", "ωB97X-D3(BJ) relaxations and vibrations, and single points in four functionals, in PySCF, 2 runs (2 to 11 atoms): 8 to 154 s each on 4 vCPUs (AMD EPYC).", "search for a reaction's path, with the learned potential OrbMol-v2, 2 runs (40 atoms): 3,783 to 3,867 s each on 16 vCPUs (AMD EPYC).", "a saddle search in PySCF, with no result as it passed its time limit: 60,004 s on 32 vCPUs (Intel Xeon).", "ωB97X-D3(BJ) saddle search and vibrations, and single points in four functionals, in PySCF (40 atoms): 35,789 s on 60 vCPUs (Intel Xeon)."]}